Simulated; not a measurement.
{"title": "Diffusion of Cr through Nb₄N₃, as an interstitial", "series": ["Cr in conducting nitrides, between the sites", "Guests in Nb₄N₃, between the sites"], "method": "Plane-wave PAW DFT in our DFT code, in a neutral periodic cell of the ideal crystal, of fixed size, at 0 K, with no zero-point energy or spin–orbit coupling. The learned potential PET-OMat-S 1.0 proposed starting structures, and gives none of the values. r²SCAN relaxed them with quicker settings: a 2×2×2 k-mesh, a smearing of 0.2 eV, coarser grids, larger cores for a host's late metals, and plane waves that fade out around 390 eV. r²SCAN's energies are single points at those structures, on a 6×6×6 mesh (interpolated from a coarser one) with that cutoff at 510 eV and a search for lower electronic and magnetic states, and are extrapolated from a smearing of 0.1 eV to none. PBEsol, RPBE and optB86b-vdW gave single points on the coarse mesh, with spin only where r²SCAN has moments and with those structures stretched to each one's own lattice, and take r²SCAN's correction for the mesh.", "search": "The potential found 24 forms and tried 116 paths between them. r²SCAN then made 25 relaxations, screened the saddles that could matter by single points, and made 11 climbing-image elastic bands, from bent starts. No saddle's vibrations were calculated. The search lets the guest push out a host atom that stays near, but adds no other defect to the ideal crystal. This is diffusion through the perfect lattice, while in a real film grain boundaries are often much faster.", "definitions": "The migration barrier is the highest saddle of the lowest path found on which the guest can travel without end, over the defect's lowest form. The highest saddle over the guest's own element is the solution energy plus the barrier. The guest comes from body-centred cubic Cr, begun antiferromagnetic, whose atoms' moments, in μB, are 2.5 in r²SCAN, 0.0 in PBEsol, 1.4 in RPBE and 0.8 in optB86b-vdW. A relaxation volume is by how much the defect would swell the crystal at a fixed shape (which the bulk modulus also assumes), and directions are on the conventional cell's three axes.", "known_errors": "Interstitials' barriers in compounds haven't been checked against measurements. In tests, a final mesh 1.6 times as dense moved 9 barriers by 0.01 eV on average (0.4% of their size, and 0.03 eV at most), and 21 vacancies' formation energies by 0.03 eV on average (1.4% of their size, and 0.13 eV at most). Cells of twice the size moved 14 barriers by 0.09 eV on average (3.0% of their size, and 0.39 eV at most), and 12 vacancies' formation energies by 0.07 eV on average (2.3% of their size, and 0.29 eV at most). VASP in our DFT code's place moved 7 barriers by 0.01 eV on average (0.3% of their size, and 0.02 eV at most), and 4 vacancies' formation energies by 0.01 eV on average (0.3% of their size, and 0.02 eV at most). The search can miss a lower path or form. Of 53 routes that a test searched again, twice as hard and with other potentials, 4 ended with a saddle or a resting form over 0.1 eV lower, and 2 with one that much higher, by up to 23% of the barrier. ", "host": {"name": "Nb₄N₃", "structure": "Nb₄N₃ type, which is rock salt with ordered vacancies on a quarter of the nitrogen sites", "space_group": "I4/mmm (139)", "r²SCAN lattice constants, Å": [4.396, 4.396, 8.615], "r²SCAN bulk modulus, GPa": 299, "supercell": "112 sites, at least 12.31 Å from their images", "formation energy, eV per atom": {"r²SCAN": -1.13, "PBEsol": -1.17, "RPBE": -0.84, "optB86b-vdW": -1.16}, "r²SCAN mean Bader charges, e": {"Nb": 1.36, "N": -1.82}, "r²SCAN chemical potentials, in eV from the pure elements'": {"Nb-rich (where N vacancies cost nothing)": {"Nb": -0.1, "N": -2.51}, "N-rich (where Nb vacancies cost nothing)": {"Nb": -1.73, "N": -0.34}}}, "values": {"migration barrier, eV": {"r²SCAN": 2.45, "PBEsol": 2.69, "RPBE": 2.37, "optB86b-vdW": 2.56}, "solution energy, eV": {"r²SCAN": 5.37, "PBEsol": 4.89, "RPBE": 4.89, "optB86b-vdW": 4.83}, "highest saddle over the guest's own element, eV": {"r²SCAN": 7.82, "PBEsol": 7.58, "RPBE": 7.25, "optB86b-vdW": 7.39}, "directions": "That barrier is for travel in all three dimensions.", "agreement": "r²SCAN, PBEsol, RPBE and optB86b-vdW put the migration barrier from 2.37 to 2.69 eV, a spread of 13% of r²SCAN's value."}, "rates": {"about": "Each is log₁₀ of a rate in s⁻¹, as ν exp(−E/kT) with that functional's energy. ν is 6.9 THz, the frequency in a sine-shaped well of the limiting hop's r²SCAN height, length and mass. That leaves out the entropy and the number of equivalent hops, which can add two or more decades, and an error of 0.1 eV is 0.75 decades at 400 °C.", "one interstitial's passages over the highest saddle": {"100 °C": {"r²SCAN": -20.2, "PBEsol": -23.5, "RPBE": -19.1, "optB86b-vdW": -21.7}, "400 °C": {"r²SCAN": -5.5, "PBEsol": -7.3, "RPBE": -4.9, "optB86b-vdW": -6.3}, "800 °C": {"r²SCAN": 1.3, "PBEsol": 0.2, "RPBE": 1.7, "optB86b-vdW": 0.8}}}, "the lowest form, in r²SCAN": {"form": "The guest lies off the sites, 1.77 Å from the nearest.", "guest's nearest atoms' distances, Å": {"N": [2.17, 2.17, 2.17], "Nb": [2.23, 2.23, 2.26, 2.74, 2.78]}, "guest's Bader charge, e": 0.16, "guest's Bader volume, Å³": 10.5, "guest's moment, μB": 0.0, "relaxation volume, Å³": 12.4, "atoms around the guest (x y z from it, Å)": "N 1.44 0.64 -1.49; N -0.64 -1.44 -1.49; N 1.48 -1.49 0.55; Nb 1.94 0.80 0.73; Nb -0.80 -1.94 0.73; Nb -0.87 0.87 -1.90; Nb -0.59 0.59 2.61; Nb 1.56 -1.56 -1.69; Nb -0.59 2.76 0.54; Nb -2.76 0.59 0.54; N -0.66 -1.64 2.80; N 1.64 0.66 2.80; N 1.62 2.88 0.55; N -2.89 -1.62 0.55; N -0.63 2.92 -1.62; N -2.93 0.63 -1.62"}, "the highest saddle, in r²SCAN": {"on a hop in which": "the guest moves 1.69 Å and an atom of Nb moves 1.06 Å", "guest's nearest atoms' distances, Å": {"N": [1.82, 1.92, 2.35], "Nb": [2.08, 2.23]}, "guest's Bader charge, e": 0.38, "guest's Bader volume, Å³": 9.7, "guest's moment, μB": 0.1, "relaxation volume, Å³": 18.7, "atoms around the guest (x y z from it, Å)": "N 1.39 -0.32 -1.13; N -1.12 -0.34 1.52; Nb -1.57 -0.54 -1.26; Nb 1.20 -0.51 1.81; N 1.06 1.71 1.22; Nb 1.24 1.93 -0.96; Nb -1.17 1.89 1.23; Nb 1.06 -2.48 -0.88; Nb -1.07 -2.47 1.13; N 1.12 -2.62 1.32; N -1.09 -0.38 -3.21; Nb 1.12 -0.37 -3.23"}, "path": {"about": "Energies here are r²SCAN's with the quicker settings, over form A, which is the lowest with the final ones. These hops can be repeated without end, and each round advances the guest by 3.11 Å along [1 -1 0] on average.", "forms": {"A": {"energy, eV": 0.0, "form": "The guest lies off the sites, 1.77 Å from the nearest."}, "B": {"energy, eV": 0.48, "form": "The guest lies off the sites, 2.08 Å from the nearest."}, "C": {"energy, eV": 0.94, "form": "The guest lies off the sites, 1.1 Å from the nearest. Empty or shared site: Nb (1.1 Å from the guest). An atom of Nb (2.1 Å from the guest) lies off the sites, 2.11 Å from an atom of N."}}, "hops": [{"from": "A", "to": "B", "in which": "the guest moves 1.05 Å", "top, eV": 0.78}, {"from": "B", "to": "A", "in which": "the guest moves 1.05 Å", "top, eV": 0.78}, {"from": "A", "to": "C", "in which": "the guest moves 1.69 Å and an atom of Nb moves 1.06 Å", "top, eV": 2.47}, {"from": "C", "to": "C", "in which": "the guest moves 1.33 Å", "top, eV": 1.53}, {"from": "C", "to": "A", "in which": "the guest moves 1.69 Å and an atom of Nb moves 1.06 Å", "top, eV": 2.47}]}, "run_times": ["r²SCAN relaxation of the perfect supercell, in our DFT code (112 atoms): 61 s on 16 vCPUs (AMD EPYC).", "r²SCAN single points at the full cutoff, on the fine mesh with a search for lower electronic states, and on the coarse mesh, in our DFT code (112 atoms): 877 s on 16 vCPUs (AMD EPYC).", "single points in PBEsol, RPBE, optB86b-vdW, in our DFT code (112 atoms): 143 s on 8 vCPUs (AMD EPYC).", "relaxations of a reference crystal or molecule in each functional, in our DFT code, 8 runs (1 to 7 atoms): 7 to 106 s each on 8 vCPUs (AMD EPYC).", "a search for forms and paths with the learned potential PET-OMat-S 1.0, which only proposes structures, 2 runs (113 atoms): 1,262 to 1,673 s each on 8 vCPUs (Intel Xeon).", "a stretch of the search for the lowest path, which is many r²SCAN relaxations and elastic bands, in our DFT code (113 atoms): 825 s on one H100.", "r²SCAN single points at the full cutoff, on the fine mesh with a search for lower electronic states, and on the coarse mesh, in our DFT code, 2 runs (113 atoms): 29 to 44 s each on one H100.", "single points in PBEsol, RPBE, optB86b-vdW, in our DFT code (113 atoms): 31 s on one H100."]}